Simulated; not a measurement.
{"formula": "Na8VAs4", "space_group": "Fd-3m", "property": "magnetic ground state among collinear orders", "method": {"name": "r²SCAN", "program": "dft", "known_error": "On metals of V to Ni other than oxides and halides in our tests, it told rightly whether a magnet has a net moment or is an antiferromagnet in 82 of 96, made strong magnets' net moments 14% too large on average, and gave moments to 13 of 22 that have no magnetic order. Its competing phases and elements may have used any of our builds. Put on one zero, their energies agreed within 0.13 meV per atom in nine of ten, but about one magnetic run in fifty ended in another state."}, "notes": ["The moments are spins alone, and a site's is that within a sphere whose radius is about 0.4 of its atom's shortest bond.", "The polarisation is averaged over about 0.1 eV.", "r²SCAN can give a metal moments that are too large, or that the real one lacks, and can choose the wrong order."], "caution": "Some of these results are doubtful; see the notes after them.", "structure": {"origin_choice": 2, "cell": {"a": 13.655}, "sites": [["Na", "16c", 0, 0, 0], ["Na", "48f", 0.404, 0.125, 0.125], ["V", "8a", 0.125, 0.125, 0.125], ["As", "32e", 0.2287, 0.2287, 0.2287]], "relaxed_in": "r²SCAN", "starting_structure": "a guess, made by putting other elements into another crystal's structure, and relaxing or resizing it with learned potentials"}, "values": {"magnetic_order": "ferromagnetic", "kind_of_order_is_decided_in_this_method": true, "net_moment_μB_per_formula_unit": 1.0, "magnetisation_T": 0.037, "site_moments_μB": {"V": 1.24, "As": -0.06}, "spin_polarisation_at_fermi_level_percent": 100, "whole_band_gap_of_the_insulating_spin_eV": 1.71, "list_of_orders": [{"order": "parallel spins", "energy_meV_per_magnetic_atom": 0}, {"order": "spins opposed in 1/4 of the V–V pairs at 5.91 Å", "energy_meV_per_magnetic_atom": 36}, {"order": "spins opposed in half of the V–V pairs at 5.91 Å", "energy_meV_per_magnetic_atom": 59}, {"order": "spins opposed in 3/4 of the V–V pairs at 5.91 Å", "energy_meV_per_magnetic_atom": 95}, {"order": "spins opposed in all of the V–V pairs at 5.91 Å", "energy_meV_per_magnetic_atom": 122}]}, "ground_state": {"method": "r²SCAN", "program": "dft", "energy_above_hull_meV_per_atom": 0}, "notes_on_the_results": {"notes": ["By their coarse meshes of k-points, the list's energies can be several meV off.", "This is the lowest state found from six collinear starts. The list's distances and energies, per V, are from rougher runs with fewer k-points, on the structure relaxed from parallel spins. With the full k-points, and relaxed only where that promised a gain, the best other state lies 38 meV per V higher. The list leaves out the state without moments, which lies at +352.", "It is a half-metal, with its gap in the minority spin.", "The ground state's bands, in r²SCAN, touch or overlap only slightly, and that functional can close a real gap."]}}